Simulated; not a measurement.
{"property": "ideal tensile strength", "host": "Ti5Si3", "host_structure": "Mn5Si3-type", "load": "tension along [2 -1 -1 0]", "series": ["Ideal strengths of Mn5Si3-type Ti5Si3", "The ideal strength of Mn5Si3-type crystals in tension along [2 -1 -1 0]"], "definition": "The crystal is stretched along [2 -1 -1 0], which is z, with its atoms and the other five stresses relaxed. The x axis is along [0 0 0 1]. The ideal strength is the first peak of the true stress against the engineering strain, along a path that keeps the cell's periodicity and the symmetry that the load leaves. It is an upper bound for a crystal with no defects, and real ones usually fail far below it.", "method": "r²SCAN, PBEsol and RPBE each relaxed the crystal and followed its own path, in VASP 6.6.1 (a patched build), in a cell of 16 atoms with 576 k-points and Methfessel–Paxton smearing of 0.2 eV. All values are from plane waves to 600 eV and the PAW datasets Ti_sv_GW and Si. Stresses were corrected for the basis's Pulay stress. An optimiser of ours relaxed whatever the load's symmetry leaves free, until what was left should change the stress by about 1% or 0.02 GPa, though a point, even the peak, can be some 6% high where the crystal is about to give way. The highest point was then nudged, within that symmetry, and relaxed again more tightly. A fall of under 2% or 0.12 GPa isn't counted as a peak. The peak is the highest calculated point, so its strain can be off by half a step, and its stress can be about 2% low. The runs had no spin. r²SCAN's path was tested near its highest stress, and further back if it was unstable there. The test took the phonons by finite displacements (Phonopy), at Γ alone, and long waves in every direction from the elastic constants under that stress. It misses instabilities at other wavevectors, and any that has healed by that strain. Wavevectors are in the conventional cell's reciprocal vectors. There is no spin–orbit coupling, zero-point motion or temperature.", "known_errors": "On the cases calculated so far, the main method missed its check against published measurements, most of them taken from abstracts or at second hand: the limit in tension should be at least the strength of the best whiskers, nanowires and sheets, and was 2.4 times that at the median of 31 axes. But it was over 10% below in 5, mostly fcc metals along [1 1 0], whose measurements are themselves doubtful. Over all, the order was right in 84% of the pairs whose measurements differ by over 30%. In a sample of cases, a finer k-mesh with less smearing moved most peaks by under 1%, but several metals' by up to 7%. Where a curve pauses, the mesh can also decide whether that pause counts as the first peak, and so change the value severalfold. Single points in a second code, our DFT code, on the same structures gave most peak stresses within 2%, and all over 1 GPa within 6%. A metal's first slope is less certain than its peak. ", "doubts": ["Some of these results are doubtful; see the notes after them."], "peak_stress_GPa": {"r2SCAN": 28.9, "PBEsol": 28.7, "RPBE": 25.3}, "agreement": "The methods span 3.6 GPa, or 13% of their mean size.", "strain_at_the_peak_percent": {"r2SCAN": 20.0, "PBEsol": 20.0, "RPBE": 20.0}, "how_the_path_ends": {"r2SCAN, PBEsol and RPBE": "The stress passes through a smooth peak."}, "earlier_instability": "In r²SCAN no tested phonon or long wave is clearly unstable at a strain of 17.5%, where the stress is 97% of its highest.", "peak_stress_over_modulus_under_this_load_r2SCAN": 0.115, "unstrained_crystal": {"space_group": "P6_3/mcm (193)", "conventional_cell_to_which_the_indices_refer": {"r2SCAN": {"a_ang": 7.446, "c_ang": 5.111, "gamma": 120.0}, "PBEsol": {"a_ang": 7.407, "c_ang": 5.069, "gamma": 120.0}, "RPBE": {"a_ang": 7.516, "c_ang": 5.17, "gamma": 120.0}}, "modulus_under_this_load_from_the_elastic_constants_r2SCAN_GPa": 251, "the_same_from_a_parabola_through_the_path's_first_three_points_r2SCAN_GPa": 249, "structure_r2SCAN": {"cell_ang": [[0.0, 0.0, 7.446], [0.0, -6.448, -3.723], [5.111, 0.0, 0.0]], "atoms_ang": ["Ti 0.000 -4.299 0.000", "Ti 2.555 -2.149 3.723", "Ti 0.000 -2.149 3.723", "Ti 2.555 -4.299 0.000", "Ti 1.278 0.000 1.867", "Ti 1.278 -1.617 -0.934", "Ti 1.278 -4.831 2.789", "Ti 3.833 0.000 5.579", "Ti 3.833 -4.831 -2.789", "Ti 3.833 -1.617 0.934", "Si 1.278 0.000 4.528", "Si 1.278 -3.921 -2.264", "Si 1.278 -2.527 1.459", "Si 3.833 0.000 2.918", "Si 3.833 -2.527 -1.459", "Si 3.833 -3.921 2.264"]}}, "path_r2SCAN": {"columns": ["strain_percent", "stress_GPa", "energy_meV_per_atom", "volume_change_percent", "strain_along_x_percent", "strain_along_y_percent", "the_Ti–Si_bond_that_stretches_most_ang"], "rows": ["0.0 | -0.01 | 0.0 | 0.0 | 0.0 | 0.0 | 2.56", "1.0 | 2.44 | 1.2 | 0.5 | -0.1 | -0.4 | 2.579", "2.5 | 5.94 | 7.2 | 1.3 | -0.3 | -0.9 | 2.608", "5.0 | 11.3 | 27.6 | 2.7 | -0.5 | -1.7 | 2.657", "7.5 | 15.9 | 59.5 | 4.1 | -0.7 | -2.4 | 2.707", "10.0 | 20.0 | 101.1 | 5.7 | -0.9 | -3.0 | 2.759", "12.5 | 23.2 | 150.8 | 7.2 | -1.1 | -3.6 | 2.813", "15.0 | 26.0 | 206.9 | 8.9 | -1.3 | -4.1 | 2.872", "17.5 | 27.9 | 267.9 | 10.4 | -1.5 | -4.6 | 2.935", "20.0 | 28.9 | 332.0 | 12.2 | -1.5 | -5.1 | 3.036", "22.5 | 28.2 | 396.2 | 14.0 | -1.4 | -5.6 | 3.158"]}, "tests_of_stability_r2SCAN": {"columns": ["strain_percent", "lowest_phonon", "stiffness_of_the_softest_long_wave_GPa"], "rows": ["17.5 | 2.90 THz at Γ | 42.7"]}, "path_PBEsol_strain_percent_and_stress_GPa": "0.0 0.01; 1.0 2.4; 2.5 5.84; 5.0 11.1; 7.5 15.7; 10.0 19.8; 12.5 23.1; 15.0 25.8; 17.5 27.8; 20.0 28.7; 22.5 28.2; 25.0 25.8", "path_RPBE_strain_percent_and_stress_GPa": "0.0 -0.01; 1.0 2.18; 2.5 5.33; 5.0 10.1; 7.5 14.2; 10.0 17.8; 12.5 20.7; 15.0 23.0; 17.5 24.7; 20.0 25.3; 20.7 25.3; 21.2 25.2; 21.9 24.8; 22.5 24.2", "at_the_highest_stress_r2SCAN": {"space_group": "Cmcm (63)", "stresses_xx_yy_zz_yz_xz_xy_GPa_tension_positive": [-0.01, -0.02, 28.9, 0.0, 0.0, 0.0], "bonds_in_the_cell_with_their_lengths_unstrained_and_here_ang": ["4 Ti–Si: 2.56 to 3.04", "8 Ti–Ti: 3.11 to 3.64", "8 Ti–Si: 2.63 to 2.99", "2 Ti–Si: 2.66 to 2.92", "2 Si–Si: 3.02 to 3.30", "4 Ti–Si: 2.56 to 2.70", "4 Ti–Si: 2.66 to 2.77", "5 more sets", "4 Ti–Ti: 2.56 to 2.52", "8 Ti–Ti: 3.11 to 3.04", "4 Ti–Si: 2.76 to 2.63"], "new_neighbours_ang": ["2 Ti–Ti: 2.92"], "structure": {"cell_ang": [[0.0, 0.0, 8.935], [0.0, -6.118, -4.468], [5.035, 0.0, 0.0]], "atoms_ang": ["Ti 0.000 -3.986 0.000", "Ti 2.517 -2.132 4.468", "Ti 0.000 -2.132 4.468", "Ti 2.517 -3.986 0.000", "Ti 1.259 0.000 2.622", "Ti 1.259 -1.460 -1.121", "Ti 1.259 -4.658 3.346", "Ti 3.776 0.000 6.313", "Ti 3.776 -4.658 -3.346", "Ti 3.776 -1.460 1.121", "Si 1.259 0.000 5.538", "Si 1.259 -3.735 -2.696", "Si 1.259 -2.383 1.771", "Si 3.776 0.000 3.398", "Si 3.776 -2.383 -1.771", "Si 3.776 -3.735 2.696"]}}, "notes_on_the_results": {"doubts": ["At the highest stress, r²SCAN has a state with moments of up to 0.22 μB that is 0.4 meV an atom lower. On the same structure its stress is about 28.8 GPa, against 28.9 without spin."]}, "run_times": ["r²SCAN relaxation of the crystal, in VASP (16 atoms): 1,949 s on 32 vCPUs (Intel Xeon).", "r²SCAN relaxations along the path, in VASP, 6 runs (16 atoms): 1,249 to 1,549 s each on 32 vCPUs (AMD EPYC, Intel Xeon).", "r²SCAN single point at the peak, and a trial of moments, in VASP (16 atoms): 1,733 s on 32 vCPUs (Intel Xeon).", "r²SCAN phonons and stiffness of the unstrained crystal, in VASP (32 atoms): 13,837 s on 32 vCPUs (Intel Xeon).", "r²SCAN phonons and stiffness of the strained crystal, in VASP (16 atoms): 16,346 s on 32 vCPUs (AMD EPYC).", "PBEsol relaxation of the crystal, in VASP (16 atoms): 410 s on 32 vCPUs (AMD EPYC).", "PBEsol relaxations along the path, in VASP, 4 runs (16 atoms): 904 to 1,698 s each on 32 vCPUs (AMD EPYC, Intel Xeon).", "RPBE relaxation of the crystal, in VASP (16 atoms): 354 s on 32 vCPUs (AMD EPYC).", "RPBE relaxations along the path, in VASP, 5 runs (16 atoms): 1,099 to 1,689 s each on 32 vCPUs (AMD EPYC)."]}